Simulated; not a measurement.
{"property": "local vibrational modes of a defect", "host": "α-quartz SiO₂", "formula": "SiO2", "defect": "Al on a site of Si paired with an interstitial Na", "symbol": "Al_Si–Na_i", "charge": "0", "space_group_of_the_host": "P3_221", "series": ["Local modes of Al on a site of Si paired with another defect, in α-quartz SiO₂", "Local modes of Al_Si–Na_i in α-quartz SiO₂, by charge", "Local modes of Al_Si–Na_i(0) across hosts"], "method": "Every value is calculated by DFT, and not measured, in the plane-wave PAW program VASP 6.6.1, and is in the meta-GGA r²SCAN unless it's under another method's name. The cell has 72 sites, on the lattice of r²SCAN in our DFT code, with one mean-value k-point, a cutoff of 500 eV and the PAW files Al, Na_pv, O_GW_new and Si. Each run began with a rough one in PBEsol. The form and spin that it starts from were the lowest at this charge in HSE06, in a search of many sites, shapes and spins in our DFT code, on an earlier build, in which this charge is stable for some Fermi levels. That leaves out states whose carrier spreads into the host's bands. Such a search misses a lower form in about 4% of cases. r²SCAN relaxed that start, and moved the light atom (Al#1) by ±0.02 Å along three axes. The other force constants began as the perfect supercell's in r²SCAN, with guessed springs for new bonds. Those that a local mode needs were then calculated, by further moves along it, until at least 95% of it lay along calculated moves. That analysis is by our own code. To compare methods, the screened hybrid HSE06 and the GGAs PBEsol and RPBE were each set to relax the defect in that cell, and to move one light atom there along its stiffest axis. All keep that one lattice. Each method's own would change its values. There is no dispersion term, spin–orbit coupling, temperature or zero-point expansion of the lattice.", "lab_check": "For modes of heavier atoms, r²SCAN passed a check against 45 measured lines in semiconductors, with none in an oxide. It found no mode for one. Its harmonic values of the rest were 2.0% off on average and 9% at worst, and its changes between defects in one host were 8% off, with the right sign in 269 of the 270 that were over 3%. HSE06 was about 2% off, and PBEsol and RPBE 3 to 4% too low. Over both H and heavier atoms, 45 isotope shifts were 4.6% off. Most of the measured lines were read in abstracts, reviews and tables, and no mode in a gap of the host's bands was among them.", "known_error": "In 95 defects in oxides, nitrides and other crystals with wide gaps, a cell of about twice this size changed local modes by 0.5% on average and 2.6% at most, but for one that relaxed otherwise. A 2×2×2 k-mesh changed those of about 120 defects by 0.2% on average and 3% at most. Harder PAW files at 950 eV changed 115 defects' modes by 0.5% on average and 7% at most. Moving every atom changed three defects' by at most 0.2%. A mode near a band's edge can count as local in one cell and not in another, and one can be missed if it's weakly localised, above all in a gap, or if it lies mostly on a displaced neighbour. Under 1,000 cm⁻¹ HSE06's values, which come from its forces, are now and then rough. ", "definitions": "A local mode here lies outside the perfect crystal's phonon bands (over 1% above their top, or in a gap and 2.5% clear of them), and has at least 30% of its kinetic energy on the light atoms and their neighbours. The defect's other atoms may have modes of their own, which are given apart, and only where they were calculated and lie over 2% above the bands. The point group is that of the atoms within about 3 Å of the defect, to 0.05 Å. Modes that it makes degenerate are given as one, at their mean, since the cell's shape and its k-points can split them, and can lower the point group too. Wavenumbers are harmonic unless they're called anharmonic, and are for each element's commonest isotope. Whether a mode shows in infrared absorption or Raman scattering isn't calculated. A light atom's force constants and own wavenumbers are with every other atom held, along its three principal axes, and aren't lines of a spectrum. Its quartiles are those of the wavenumbers among which its kinetic energy along that axis is shared once all atoms move. Inside the host's bands these are rough, since they rest mostly on the perfect crystal's force constants, and are no sharp lines. A small v is a vacancy.", "structure_in_r²SCAN": {"shape": "One Na lies between the sites, with 6 O at 2.14 to 2.57 Å. One Al lies 0.32 Å from a 4-fold site of Si, with 4 O at 1.70 to 1.77 Å. Those two atoms are 2.84 Å apart.", "point_group": "C1", "atoms_Å": {"Al#1": "0.000 0.000 0.000", "O#2": "1.489 0.272 0.783", "O#3": "-0.705 1.417 -0.662", "O#4": "0.195 -1.189 -1.276", "O#5": "-1.163 -0.818 1.058", "Na#6": "-1.611 -2.208 -0.760"}, "largest_force_left_eV/Å": 0.01}, "electrons_in_r²SCAN": {"net_spin_μB": 0, "least_gap_within_one_spin_at_the_k_point_eV": 6.7, "energies_of_other_net_spins_above_it_unrelaxed_eV": {"2 μB": 6.89}}, "top_of_the_host's_phonon_bands_in_r²SCAN": "1226 cm⁻¹, from the force constants of a perfect cell of 144 sites. Those lack the long-range field of the longest longitudinal optical waves, which may lie higher, or in a gap. Without that field a gap among the optical bands can also close, and a mode in it then isn't listed.", "local_modes": "In r²SCAN none was found about Al#1, whose motion is shared among the host's own modes, or only weakly localised.", "light_atoms_in_r²SCAN": [{"atom": "Al#1", "neighbours_Å": {"O#2": 1.704, "O#3": 1.716, "O#4": 1.755, "O#5": 1.772}, "principal_axes": [{"axis": "-0.84 0.18 -0.51", "force_constant_eV/Å²": 39.1, "own_wavenumber_cm⁻¹": 628, "quartiles_cm⁻¹": [310, 600, 770]}, {"axis": "0.18 0.98 0.05", "force_constant_eV/Å²": 31.1, "own_wavenumber_cm⁻¹": 560, "quartiles_cm⁻¹": [270, 540, 700]}, {"axis": "0.51 -0.05 -0.86", "force_constant_eV/Å²": 23.6, "own_wavenumber_cm⁻¹": 487, "quartiles_cm⁻¹": [290, 400, 640]}]}], "own_wavenumber_of_Al#1_along_its_stiffest_axis": {"by_method_cm⁻¹": {"r²SCAN": 628, "HSE06": 630, "PBEsol": 611, "RPBE": 609}, "methods'_range_as_%_of_their_mean": 3.4}, "bonds_by_method_Å": {"mean from Al#1 to O#2, O#3, O#4 and O#5": {"r²SCAN": 1.737, "HSE06": 1.734, "PBEsol": 1.744, "RPBE": 1.751}}, "host_crystal": {"primitive_cell_Å": ["4.9192 0.0000 0.0000", "-2.4596 4.2602 0.0000", "0.0000 0.0000 5.4160"], "supercell_matrices": {"72 sites": [[-1, -2, -1], [1, 2, -1], [2, 0, -1]]}}, "run_times": ["r²SCAN relaxation, force constants and local modes, in VASP, in the small cell (73 atoms): 7,488 s on 16 vCPUs (AMD EPYC).", "HSE06 relaxation and displacements, in VASP, in the small cell (73 atoms): 2,371 s on 16 vCPUs (AMD EPYC).", "PBEsol relaxation and displacements, in VASP, in the small cell (73 atoms): 372 s on 16 vCPUs (AMD EPYC).", "RPBE relaxation and displacements, in VASP, in the small cell (73 atoms): 355 s on 16 vCPUs (AMD EPYC).", "r²SCAN single point at another spin, in VASP, in the small cell (73 atoms): 280 s on 16 vCPUs (AMD EPYC)."]}